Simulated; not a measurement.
{"film": "amorphous In–Ga oxide (In:Ga = 1:1)", "defect": "an added H₂ molecule", "series": "H₂ molecules in amorphous In–Ga oxide (In:Ga = 1:1), from site to site", "method": "Plane-wave PAW DFT in our DFT code, at the one k-point (¼, ¼, ¼) and at the film's own fixed lattice. r²SCAN found the structures, with the middle of a smooth cutoff at 330 eV in the searches and then at 540 eV. HSE06, DD-PBE0 and HISS are single points at those structures, at 510 eV. DD-PBE0 has 1/ε∞ = 0.275 of exact exchange, by the film's calculated ε∞, and HISS is a double range-separated hybrid. An even number of electrons was relaxed without spin, and then tested for a lower magnetic state in r²SCAN, but in the hybrids only at saddles with a narrow gap. \"HSE06, relaxed\" is no single point, but has each structure converged again in HSE06. At each charge DFT relaxed starting structures about the site, and for a full shell that stayed there a learned potential proposed more. The lowest form at the site was taken, which needn't be the lowest in the cell. Where hops were searched, it then settled, step by step, into any lower minimum that it reaches with its electrons kept, either over less than 0.2 eV or, if that minimum is no hop away, by a way no higher than its lowest hop. Values are for the settled form unless they say otherwise. Only intact H₂ was searched, and a split pair may lie lower. Its turning is treated as a harmonic vibration, which is crude in a wide void. A hop moves an O or H by over 1.5 Å to another site, or changes what an H is bonded to. It keeps any trapped electrons at every minimum and saddle on its way, and in r²SCAN has a barrier back of at least 0.15 eV. Its barrier is r²SCAN's highest saddle over the start, with no zero-point energy or correction for images. Where it has several, those within 0.1 eV of that one were tested too, and some lower ones, as where its prefactor is large. Its rate adds the waiting time over any of them that lengthens the wait by a quarter or more in some method. An untested one may still be the slowest. A rate is along that one way, and counts no time in any minimum but the start. A hop's end may fall further. A single hop may be undone, so these aren't the activation energies of diffusion. Climbing-image nudged elastic bands (NEBs) ran towards the likeliest neighbouring minima. A saddle was sought at each hump, and any that converged was relaxed down both sides, until saddles, or NEBs with no hump, joined the two ends, or a few rounds had run. The lowest hops found are given, with each sort of end in turn. Rates are from harmonic transition-state theory with quantum modes and no thermal expansion, times Skodje and Truhlar's tunnelling factor for a parabolic barrier. A prefactor is one saddle's rate divided by exp(−barrier/kT), so it includes the zero-point energy, which the barrier leaves out. Every method's rate has r²SCAN's prefactor, in which any other mode within 15 cm⁻¹ of zero counts as 15. The modes are the whole cell's, at the lower cutoff. Structures and charges are r²SCAN's. In, Ga and Zn count as bonded to O within 2.65, 2.35 and 2.5 Å, and to H within 2.45, 2.2 and 2.25. A bond to O is broken or made if it passes that by 0.15 Å on both sides. Coordinates are in Å from the O, the vacant site, the H or the middle of two H.", "film's_making": "The film is modelled by 8 cubic, periodic and stoichiometric cells of 180 atoms, with no surface and no hydrogen of their own. A learned potential cooled each from a melt, at 10 K/ps from 1,900 to 700 K, at no pressure. r²SCAN relaxed the cells to zero pressure, though a cube keeps a shear stress of about 1 GPa, and aged them: it put a vacancy (neutral, and +2) or a proton at each O, or a hydride beside each metal atom, relaxed, undid that and relaxed again, and kept any form that was over 0.04 eV lower with no O–O or metal–metal bond. A wider search can still find lower ones. A sputtered or ALD film isn't made so, and its structure may differ.", "known_errors": "At 34 sites r²SCAN's search was repeated with twice the effort and another seed. Of their 50 lowest barriers, 37 stayed within 0.05 eV. The rest moved by a median of 24%, and three several-fold, mostly as the defect began in another form. At the full cutoff and with opposite finite differences, 12 hops' r²SCAN prefactors moved by 0.08 of a decade (root mean square; 20%), but the harmonic approximation itself wasn't tested. Converged again in cells eight times as large, in r²SCAN at the lower cutoff, 61 barriers moved by 0.10 eV (root mean square; 12% of their mean), and most where the defect rearranges the film widely. Nine more had saddles whose filled level lay over r²SCAN's conduction edge or within 0.3 eV of it, and at least four of those ionised. Even with their electrons kept at the defect, the nine fell by 25% on average (17% in HSE06 at those structures), and two by over 75%. At the same structures, 31 r²SCAN barriers differed in VASP by 0.05 eV (root mean square; 6%). Against the RPA at the same structures, 36 barriers of defects with H were on average 12% lower in r²SCAN, and 7 to 8% in HSE06 and DD-PBE0, while HISS's scattered by 12%. For 24 of bare vacancies, the root mean square difference was 5% in HSE06 and DD-PBE0, 10% in r²SCAN and 14% in HISS.", "lab_check": "We found no measured barrier or rate that is known to be this defect's, so these values are unchecked. Models of films' anneals and transistors' drift that were built on like calculations have missed their tests against measurements.", "cell": {"atoms": "In36 Ga36 O108", "side_Å": 13.26, "film's_density_g/cm³": 6.02}, "site": "cell 7, site 88, an O that was chosen beside its cell's widest void", "charges": [{"charge": "0", "start": {"hydrogen_is": "one H on metal and a hydroxyl", "hydrogen": [{"nearest_O_Å": 0.972, "next_O_Å": 2.14, "between_those_O_Å": 2.64, "nearest_O's_metals": "In at 2.12 Å (6 O), In at 2.12 Å (5 O), In at 2.64 Å (6 O)", "other_H_Å": 1.866, "Bader_charge_e": 0.61}, {"nearest_O_Å": 2.575, "its_metals": "In at 1.80 Å (5 O)", "other_H_Å": 1.866, "Bader_charge_e": -0.44}]}, "search": "66 relaxations at neighbouring places, 43 NEBs and 56 saddles", "ionising": "It can give electrons to the conduction band, as it becomes two hydroxyls. That is only an upper bound, and has no rate, since the band lies well over its true edge at this k-point.", "hops": [{"hop": "the proton moves to another O", "saddles_on_the_way": 2, "places_move,_whichever_atoms_take_them,_by_Å": {"the hydroxyl's O": 3.03, "the proton": 2.33, "the hydride": 0.21}, "film's_change": {"furthest_move": "In by 0.38 Å", "bonds_broken": "1 In–O"}, "saddle": {"its_unstable_mode_moves_most": "H", "hydrogen": [{"nearest_O_Å": 1.361, "next_O_Å": 2.67, "between_those_O_Å": 3.13, "nearest_O's_metals": "Ga at 1.84 Å (4 O), In at 2.09 Å (5 O)", "its_metals": "In at 2.15 Å (4 O)", "other_H_Å": 0.922, "Bader_charge_e": 0.34}, {"nearest_O_Å": 2.264, "its_metals": "In at 2.02 Å (4 O)", "other_H_Å": 0.922, "Bader_charge_e": -0.33}], "imaginary_wavenumber_cm⁻¹": 850}, "end": {"hydrogen_is": "one H on metal and a hydroxyl", "hydrogen": [{"nearest_O_Å": 0.978, "next_O_Å": 2.55, "between_those_O_Å": 2.76, "nearest_O's_metals": "Ga at 1.88 Å (4 O), In at 2.17 Å (6 O)", "other_H_Å": 1.759, "Bader_charge_e": 0.58}, {"nearest_O_Å": 2.617, "its_metals": "In at 1.77 Å (4 O)", "other_H_Å": 1.759, "Bader_charge_e": -0.38}]}, "end_over_the_start_eV": {"r²SCAN": 0.4, "HSE06": 0.36, "DD-PBE0": 0.35, "HISS": 0.35, "HSE06, relaxed": 0.36}, "barrier's_range_across_methods": {"eV": 0.12, "percent_of_their_mean": 12}, "zero-point_change_eV": -0.07, "rates": {"100 °C": {"prefactor_THz": 15.0, "log10_of_the_rate_per_second": {"r²SCAN": 0.3, "HSE06": -0.6, "DD-PBE0": -0.8, "HISS": -1.3, "HSE06, relaxed": -0.7}, "range_in_decades": 1.6, "H's_rate_over_D's": 3.5}, "250 °C": {"prefactor_THz": 6.1, "log10_of_the_rate_per_second": {"r²SCAN": 3.6, "HSE06": 2.9, "DD-PBE0": 2.8, "HISS": 2.5, "HSE06, relaxed": 2.9}, "range_in_decades": 1.2, "H's_rate_over_D's": 2.5}, "400 °C": {"prefactor_THz": 3.7, "log10_of_the_rate_per_second": {"r²SCAN": 5.4, "HSE06": 4.9, "DD-PBE0": 4.8, "HISS": 4.5, "HSE06, relaxed": 4.9}, "range_in_decades": 0.9, "H's_rate_over_D's": 2.1}}}, {"hop": "from one H on metal and a hydroxyl to two hydroxyls", "saddles_on_the_way": 1, "H_moves_Å": [0.44, 3.13], "film's_change": {"furthest_move": "O by 0.78 Å", "move_over_0.5_Å": "1 O", "bonds_broken": "1 In–O", "bonds_made": "1 In–O"}, "saddle": {"its_unstable_mode_moves_most": "H", "hydrogen": [{"nearest_O_Å": 0.969, "next_O_Å": 1.98, "between_those_O_Å": 2.64, "nearest_O's_metals": "In at 2.12 Å (6 O), In at 2.13 Å (5 O), In at 2.65 Å (6 O)", "other_H_Å": 3.3, "Bader_charge_e": 0.62}, {"nearest_O_Å": 1.434, "next_O_Å": 2.78, "between_those_O_Å": 3.23, "nearest_O's_metals": "Ga at 1.78 Å (4 O), In at 2.01 Å (5 O)", "its_metals": "In at 1.81 Å (4 O), Ga at 2.09 Å (4 O)", "other_H_Å": 3.3, "Bader_charge_e": -0.05}], "imaginary_wavenumber_cm⁻¹": 1012}, "end": {"hydrogen_is": "two hydroxyls", "hydrogen": [{"nearest_O_Å": 0.976, "next_O_Å": 1.75, "between_those_O_Å": 2.58, "nearest_O's_metals": "In at 2.10 Å (6 O), In at 2.11 Å (5 O)", "other_H_Å": 4.286, "Bader_charge_e": 0.63}, {"nearest_O_Å": 1.006, "next_O_Å": 1.67, "between_those_O_Å": 2.64, "nearest_O's_metals": "Ga at 1.91 Å (4 O), In at 2.09 Å (5 O)", "other_H_Å": 4.286, "Bader_charge_e": 0.61}], "trapped_electrons": {"of_the_highest_filled_level": "In with 4 O has 29% (and gains 0.86 e), Ga with 4 O has 10% (and gains 0.22 e)", "closest_of_those_metals": "In–Ga at 2.84 Å, against 3.50 in the perfect film"}}, "end_over_the_start_eV": {"r²SCAN": 0.15, "HSE06": 0.16, "DD-PBE0": 0.21, "HISS": 0.47, "HSE06, relaxed": 0.13}, "barrier_eV": {"r²SCAN": 1.35, "HSE06": 1.43, "DD-PBE0": 1.47, "HISS": 1.62, "HSE06, relaxed": 1.42}, "barrier's_range_across_methods": {"eV": 0.27, "percent_of_their_mean": 19}, "zero-point_change_eV": -0.07, "rates": {"100 °C": {"prefactor_THz": 380.0, "log10_of_the_rate_per_second": {"HSE06": -4.8, "DD-PBE0": -5.3, "HISS": -7.3, "HSE06, relaxed": -4.6}, "range_in_decades": 2.7, "H's_rate_over_D's": 2.4}, "250 °C": {"prefactor_THz": 200.0, "log10_of_the_rate_per_second": {"HSE06": 0.5, "DD-PBE0": 0.1, "HISS": -1.3, "HSE06, relaxed": 0.6}, "range_in_decades": 1.9, "H's_rate_over_D's": 1.8}, "400 °C": {"prefactor_THz": 150.0, "log10_of_the_rate_per_second": {"HSE06": 3.5, "DD-PBE0": 3.2, "HISS": 2.1, "HSE06, relaxed": 3.6}, "range_in_decades": 1.5, "H's_rate_over_D's": 1.6}}, "notes": ["At the saddle, in r²SCAN, the highest filled level lies over the conduction edge or within 0.3 eV of it, so in a larger cell the band may take its electrons."]}, {"hop": "from one H on metal and a hydroxyl to H₂", "saddles_on_the_way": 2, "H_moves_Å": [3.85, 3.84], "film's_change": {"furthest_move": "O by 0.38 Å"}, "saddle": {"its_unstable_mode_moves_most": "H", "hydrogen": [{"nearest_O_Å": 2.204, "its_metals": "In at 2.23 Å (5 O), In at 2.39 Å (5 O)", "other_H_Å": 0.744, "Bader_charge_e": -0.09}, {"nearest_O_Å": 2.223, "its_metals": "In at 2.34 Å (5 O), In at 2.34 Å (5 O)", "other_H_Å": 0.744, "Bader_charge_e": 0.08}], "imaginary_wavenumber_cm⁻¹": 394}, "end": {"hydrogen_is": "H₂", "hydrogen": [{"nearest_O_Å": 1.805, "other_H_Å": 0.759, "Bader_charge_e": 0.16}, {"nearest_O_Å": 2.202, "its_metals": "In at 2.15 Å (5 O), Ga at 2.18 Å (4 O)", "other_H_Å": 0.759, "Bader_charge_e": -0.18}]}, "end_over_the_start_eV": {"r²SCAN": 1.17, "HSE06": 1.24, "DD-PBE0": 1.24, "HISS": 1.21}, "barrier's_range_across_methods": {"eV": 0.09, "percent_of_their_mean": 6}, "zero-point_change_eV": -0.02, "rates": {"100 °C": {"prefactor_THz": 1.7, "log10_of_the_rate_per_second": {"r²SCAN": -7.4, "HSE06": -8.5, "DD-PBE0": -8.5, "HISS": -8.6, "HSE06, relaxed": -8.6}, "range_in_decades": 1.2, "H's_rate_over_D's": 1.4}, "250 °C": {"prefactor_THz": 1.6, "log10_of_the_rate_per_second": {"r²SCAN": -1.8, "HSE06": -2.6, "DD-PBE0": -2.6, "HISS": -2.6, "HSE06, relaxed": -2.7}, "range_in_decades": 0.9, "H's_rate_over_D's": 1.3}, "400 °C": {"prefactor_THz": 1.6, "log10_of_the_rate_per_second": {"r²SCAN": 1.3, "HSE06": 0.7, "DD-PBE0": 0.7, "HISS": 0.7, "HSE06, relaxed": 0.6}, "range_in_decades": 0.7, "H's_rate_over_D's": 1.3}}, "notes": ["At the end, relaxing in HSE06 led to another structure, with a move of 1.1 Å, so that has no value."]}]}], "note_on_the_runs": "A run of rough relaxations has up to four, with the time of all and the steps of the longest.", "run_times": ["rough r²SCAN relaxations of a search, in our DFT code, 18 runs (182 atoms): 114 to 814 s each on 8 vCPUs (AMD EPYC).", "rough r²SCAN bands, with their saddles and descents, in our DFT code, 43 runs (182 atoms): 361 to 4,685 s each on 8 vCPUs (AMD EPYC, Intel Xeon).", "r²SCAN saddle search and single point, in our DFT code, 4 runs (182 atoms): 355 to 376 s each on 8 vCPUs (AMD EPYC, Intel Xeon).", "single points in HSE06, DD-PBE0, HISS, with the search for lower states, in our DFT code, 6 runs (182 atoms): 38 to 127 s each on one H200.", "HSE06 saddle search and single point, in our DFT code, 3 runs (182 atoms): 35 to 38 s each on one H200.", "r²SCAN relaxation and single point, in our DFT code, 3 runs (182 atoms): 293 to 448 s each on 8 vCPUs (AMD EPYC).", "HSE06 relaxation and single point, in our DFT code, 3 runs (182 atoms): 24 to 37 s each on one H200.", "the whole cell's rough r²SCAN force constants, by finite differences, in our DFT code, 4 runs (182 atoms): 206 to 224 s each on one H200."]}